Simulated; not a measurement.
{"series": "Adsorption of compounds of Co on Si(100)-(2×1), with one OH and one H on each dimer, and every OH on the same side of the row", "what_changes": "the ligands", "about": "These values are gathered from the members' own records, and the series may have further members that aren't given here. A pair of members is compared in the methods that have both. The methods disagree on it if two put it in opposite orders, each by more than any stated margin, and it's otherwise too close to tell if one is within that margin. Signs are counted likewise. A percentage is null where the mean size is within the margin. Agreement between methods doesn't show that they're right.", "quantities": [{"quantity": "adsorption energy, in eV", "methods_and_checks": ["Plane-wave PAW DFT, with one adsorbate in a periodic slab's cell. A learned potential proposed the poses, r²SCAN+rVV10 relaxed the best, and the other functionals took its lowest structure, which they relaxed again on metals and left as it was elsewhere, so another form may be lower in them. Each value is for the lowest structure found in which the adsorbate stays whole, counted from the clean slab and the free adsorbate, and is negative for binding. A member that reacted in every start, or in effect in its lowest structure, is missing. Reactions weren't searched for and no barrier was calculated, so a member with no remark on a lower product may be only metastable too. Members can also differ in their cell, as each one's coverage shows, and unlike surfaces in their slab's thickness and in how fully they're ended."], "members": [{"member": "Co(CO)3(NO)", "note": "0.8 per nm²; hydrogen-bonded; counted from a metastable form of the clean slab; the search also met a lower product of a reaction, at -1.89 eV in r²SCAN+rVV10; its class is unchecked against measurements", "r²SCAN+rVV10": -0.4, "rev-vdW-DF2": -0.36, "RPBE-D3": -0.38, "HSE06-D3": -0.44, "ωB97M-V": -0.4}, {"member": "CoCp(CO)2", "note": "0.8 per nm²; no bond to the surface; counted from a metastable form of the clean slab; its class is unchecked against measurements", "r²SCAN+rVV10": -0.6, "rev-vdW-DF2": -0.55, "RPBE-D3": -0.56, "HSE06-D3": -0.6, "ωB97M-V": -0.6}, {"member": "CoCp2", "note": "0.8 per nm²; no bond to the surface; counted from a metastable form of the clean slab; its class is unchecked against measurements; its own record has a doubt", "r²SCAN+rVV10": -0.64, "rev-vdW-DF2": -0.6, "RPBE-D3": -0.59, "HSE06-D3": -0.64}], "agreement": {"margin": 0.05, "all methods": {"on_each_member's_sign": {"agree": 3, "disagree": 0}, "on_each_pair's_order": {"agree": 2, "disagree": 0, "too_close_to_tell": 1}}, "rev-vdW-DF2 against r²SCAN+rVV10": {"on_each_member's_sign": {"agree": 3, "disagree": 0}, "on_each_pair's_order": {"agree": 2, "disagree": 0, "too_close_to_tell": 1}, "mean_difference": 0.0433, "mean_absolute_difference_as_percent_of_the_mean_size": 7.9, "mean_absolute_difference_in_changes_between_members_as_percent_of_their_mean_size": 4.2}, "RPBE-D3 against r²SCAN+rVV10": {"on_each_member's_sign": {"agree": 3, "disagree": 0}, "on_each_pair's_order": {"agree": 2, "disagree": 0, "too_close_to_tell": 1}, "mean_difference": 0.0367, "mean_absolute_difference_as_percent_of_the_mean_size": 6.7, "mean_absolute_difference_in_changes_between_members_as_percent_of_their_mean_size": 12.5}, "HSE06-D3 against r²SCAN+rVV10": {"on_each_member's_sign": {"agree": 3, "disagree": 0}, "on_each_pair's_order": {"agree": 2, "disagree": 0, "too_close_to_tell": 1}, "mean_difference": -0.0133, "mean_absolute_difference_as_percent_of_the_mean_size": 2.4, "mean_absolute_difference_in_changes_between_members_as_percent_of_their_mean_size": 16.7}, "ωB97M-V against r²SCAN+rVV10": {"on_each_member's_sign": {"agree": 2, "disagree": 0}, "on_each_pair's_order": {"agree": 1, "disagree": 0}, "mean_difference": 0.0, "mean_absolute_difference_as_percent_of_the_mean_size": 0.0, "mean_absolute_difference_in_changes_between_members_as_percent_of_their_mean_size": 0.0}}}]}